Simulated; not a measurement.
{"formula": "Ra4Fe2S4I5", "space_group": "I4/m", "property": "magnetic ground state among collinear orders", "method": {"name": "r²SCAN+rVV10", "program": "dft", "known_error": "On insulators without a U in our tests, it told rightly whether a magnet has a net moment or is an antiferromagnet in 124 of 135, missed measured ordered moments by 0.4 μB on average, and gave an order to 9 of 22 that really have none."}, "notes": ["The moments are spins alone, and a site's is that within a sphere whose radius is about 0.4 of its atom's shortest bond.", "The values with spin–orbit coupling rest on a further run, with no atom moved and the spins started along c. All the others leave it out.", "Nearly all the compounds of Ra from which the hull is built are copies of like elements' compounds, so a missing competing phase is likelier than usual.", "Without a U, the gap in r²SCAN+rVV10 of a compound with moments on an open d shell can be several times too narrow."], "caution": "Some of these results are doubtful; see the notes after them.", "structure": {"cell": {"a": 14.123, "c": 5.169}, "sites": [["Ra", "8h", 0.0599, 0.2492, 0], ["Fe", "4d", 0, 0.5, 0.25], ["S", "8h", 0.1018, 0.5839, 0], ["I", "2a", 0, 0, 0], ["I", "8h", 0.2961, 0.3691, 0]], "relaxed_in": "r²SCAN+rVV10", "starting_structure": "a guess, made by putting other elements into another crystal's structure, with its cell estimated from like compounds, by learned potentials and a fit to DFT's volumes"}, "values": {"magnetic_order": "antiferromagnetic", "kind_of_order_is_decided_in_this_method": false, "net_moment_μB_per_formula_unit": 0.0, "site_moments_μB": {"Fe": [3.23, -3.23], "S": [0.2, -0.2, 0.0]}, "with_spin_orbit": {"sizes_of_spin_moments_μB": {"Fe": 3.23, "S": {"from": 0.0, "to": 0.2}}}, "without_it_on_the_same_k_points": {"sizes_of_spin_moments_μB": {"Fe": 3.23, "S": {"from": 0.0, "to": 0.2}}}, "list_of_orders_from_another_structure_or_filling": [{"order": "the ground state's order (spins opposed in half of the Fe–Fe pairs at 2.59 Å and half at 10.01 Å)", "energy_meV_per_magnetic_atom": -266}, {"order": "spins opposed in all of the Fe–Fe pairs at 2.59 Å and half at 10.01 Å", "energy_meV_per_magnetic_atom": -120}, {"order": "spins opposed in all of the Fe–Fe pairs at 2.59 Å and none at 10.01 Å", "energy_meV_per_magnetic_atom": -120}, {"order": "spins opposed in all of the Fe–Fe pairs at 2.59 Å and all at 10.01 Å", "energy_meV_per_magnetic_atom": -119}, {"order": "parallel spins", "energy_meV_per_magnetic_atom": 0}]}, "ground_state": {"method": "r²SCAN+rVV10", "program": "dft", "energy_above_hull_meV_per_atom": 0}, "notes_on_the_results": {"notes": ["By their coarse meshes of k-points, the list's energies can be several meV off.", "The runs in the list of orders had another structure, spin state or filling of the orbitals than the ground state, so their energies don't measure the coupling of its spins.", "One compound that might be among its lowest competing phases, Ra₆Fe₂₅S₂₇ (structure by analogy, space group Pm-3m, with 58 atoms in its primitive cell), went uncalculated, so the energy above the hull may be too low.", "The magnetic order is undecided, since the states that were compared may fill their orbitals differently. The values are for the one that ends lowest. Spins are opposed in half of the Fe–Fe pairs at 2.58 Å. The spins form (101) layers 2.4 Å apart, two up and two down.", "This is the lowest state found from eight collinear starts. The list's distances and energies, per Fe, are from rougher runs with fewer k-points, on the structure to which parallel spins first relaxed. With the two compared states relaxed and with the full k-points, this state lies 290 meV per Fe below parallel spins. The list leaves out further states, from −1.1 up. In the list, the state at 0 is a metal.", "This order drops a symmetry axis through the Fe ions, whose partly filled d level can then take a filling of its orbitals that parallel spins may have missed. So its difference from parallel spins may not be a coupling of the spins, and the order is in doubt.", "Parallel spins gain 20 meV per Fe by a distortion that changes the crystal's symmetry, to which an opposed order led, and the comparison allows for that.", "In its magnetic order, a distortion strains the crystal by up to 0.8% and shifts atoms by up to 0.04 Å, which is averaged out in the structure that is given. Before that averaging, Fe has 4 S (2 at 2.25 and 2 at 2.29 Å)."]}}